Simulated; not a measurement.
{"series": "Pairs of B on a site of Si with a defect between the sites in 4H-SiC, at the charge 0", "what_changes": "the partner", "about": "These values are gathered from the members' own records, and the series may have further members that aren't given here. A pair of members is compared in the methods that have both. The methods disagree on it if two put it in opposite orders, each by more than any stated margin, and it's otherwise too close to tell if one is within that margin. Signs are counted likewise. A percentage is null where the mean size is within the margin. Agreement between methods doesn't show that they're right.", "quantities": [{"quantity": "the relaxation volume, in Å³", "methods_and_checks": ["Plane-wave PAW DFT, from supercells' stresses, with each method on its own lattice. Against measurements, and as a share of their mean size, HSE06 missed the volumes of 12 dopants in Si, Ge, GaAs and diamond by 20% on average, the pressure shifts of 16 levels in Si, Ge, GaAs and InP by 19%, and the traceless dipoles of 6 defects in Si and diamond by 26%, with every clear sign right. Most of those levels' shifts are largely the band's own. No other host was checked, and so no oxide or nitride."], "members": [{"member": "an interstitial C", "HSE06": 2.7, "DD-r²SCAN": 2.9, "r²SCAN": 2.9}, {"member": "an interstitial F", "HSE06": 3.9, "DD-r²SCAN": 4.0, "r²SCAN": 4.1}, {"member": "an interstitial H", "HSE06": -1.4, "DD-r²SCAN": -1.3, "r²SCAN": -1.3}, {"member": "an interstitial O", "HSE06": 5.5, "DD-r²SCAN": 5.7, "r²SCAN": 5.7}], "agreement": {"margin": 0.7, "all methods": {"on_each_member's_sign": {"agree": 4, "disagree": 0}, "on_each_pair's_order": {"agree": 6, "disagree": 0}}, "DD-r²SCAN against HSE06": {"on_each_member's_sign": {"agree": 4, "disagree": 0}, "on_each_pair's_order": {"agree": 6, "disagree": 0}, "mean_difference": 0.15, "mean_absolute_difference_as_percent_of_the_mean_size": 4.4, "mean_absolute_difference_in_changes_between_members_as_percent_of_their_mean_size": 1.8}, "r²SCAN against HSE06": {"on_each_member's_sign": {"agree": 4, "disagree": 0}, "on_each_pair's_order": {"agree": 6, "disagree": 0}, "mean_difference": 0.175, "mean_absolute_difference_as_percent_of_the_mean_size": 5.2, "mean_absolute_difference_in_changes_between_members_as_percent_of_their_mean_size": 1.4}}}]}